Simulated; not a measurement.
{"series": "Local modes of an interstitial O paired with another defect, in germanium", "what_changes": "the partner, with the pair's charge", "about": "These values are gathered from the members' own records, and the series may have further members that aren't given here. A pair of members is compared in the methods that have both. The methods disagree on it if two put it in opposite orders, each by more than any stated margin, and it's otherwise too close to tell if one is within that margin. Signs are counted likewise. A percentage is null where the mean size is within the margin. Agreement between methods doesn't show that they're right.", "quantities": [{"quantity": "the harmonic wavenumber of the highest local vibrational mode of the defect's light atoms and their neighbours, in cm⁻¹", "methods_and_checks": ["Plane-wave PAW DFT in VASP, by finite displacements, in cells of 64 to 224 sites. Each method relaxes the defect itself, on one fixed lattice. A mode counts as local only outside the host's phonon bands, so a defect with none may still vibrate faster than one whose mode lies in a gap between them. Another method's value is for the mode that is highest in r²SCAN, though it may not be that method's own highest. It's r²SCAN's value times their ratio, which may be from a smaller cell or fewer k-points. A small v is a vacancy. For modes of heavier atoms, r²SCAN passed a check against 45 measured lines in semiconductors, with none in an oxide. It found no mode for one. Its harmonic values of the rest were 2.0% off on average and 9% at worst, and its changes between defects in one host were 8% off, with the right sign in 269 of the 270 that were over 3%. HSE06 was about 2% off, and PBEsol and RPBE 3 to 4% too low."], "members": [{"member": "B_Ge–O_i(-1)", "note": "In r²SCAN it lies 283% above the host's phonon bands. The light atom with the largest share is O (53%), which is nearest to B at 1.37 Å and Ge at 1.78 Å.", "r²SCAN": 1137.0, "HSE06": 1156.0, "PBEsol": 1125.0, "RPBE": 1101.0}, {"member": "C_Ge–O_i(0)", "note": "In r²SCAN it lies 191% above the host's phonon bands. The light atom with the largest share is O (91%), which is nearest to Ge at 1.76 Å and Ge at 1.79 Å.", "r²SCAN": 862.0, "HSE06": 886.0, "PBEsol": 817.0, "RPBE": 802.0}, {"member": "N_Ge–O_i(+1)", "note": "In r²SCAN it lies 186% above the host's phonon bands. The light atom with the largest share is O (90%), which is nearest to Ge at 1.75 Å and Ge at 1.81 Å.", "r²SCAN": 850.0, "HSE06": 873.0, "PBEsol": 803.0, "RPBE": 789.0}, {"member": "N_Ge–O_i(-1)", "note": "In r²SCAN it lies 180% above the host's phonon bands. The light atom with the largest share is O (90%), which is nearest to Ge at 1.76 Å and Ge at 1.80 Å.", "r²SCAN": 832.0, "HSE06": 852.0}, {"member": "N_Ge–O_i(0)", "note": "In r²SCAN it lies 182% above the host's phonon bands. The light atom with the largest share is O (90%), which is nearest to Ge at 1.76 Å and Ge at 1.80 Å.", "r²SCAN": 837.0, "HSE06": 856.0}, {"member": "O_i–O_i(0)", "note": "In r²SCAN it lies 172% above the host's phonon bands. The light atom with the largest share is O (54%), which is nearest to Ge at 1.77 Å and Ge at 1.80 Å.", "r²SCAN": 807.0, "HSE06": 830.0, "PBEsol": 754.0, "RPBE": 736.0}, {"member": "F_i–O_i(+1)", "note": "In r²SCAN it lies 159% above the host's phonon bands. The light atom with the largest share is O (89%), which is nearest to Ge at 1.76 Å and Ge at 1.82 Å.", "r²SCAN": 768.0, "HSE06": 792.0, "PBEsol": 712.0, "RPBE": 690.0}, {"member": "F_i–O_i(-1)", "note": "In r²SCAN it lies 176% above the host's phonon bands. The light atom with the largest share is O (91%), which is nearest to Ge at 1.78 Å and Ge at 1.78 Å.", "r²SCAN": 818.0, "HSE06": 839.0, "PBEsol": 772.0, "RPBE": 755.0}, {"member": "Al_Ge–O_i(-1)", "note": "In r²SCAN it lies 221% above the host's phonon bands. The light atom with the largest share is O (81%), which is nearest to Al at 1.70 Å and Ge at 1.75 Å.", "r²SCAN": 953.0, "HSE06": 966.0, "PBEsol": 889.0, "RPBE": 877.0}, {"member": "Si_Ge–O_i(0)", "note": "In r²SCAN it lies 244% above the host's phonon bands. The light atom with the largest share is O (78%), which is nearest to Si at 1.61 Å and Ge at 1.79 Å.", "r²SCAN": 1020.0, "HSE06": 1039.0, "PBEsol": 965.0, "RPBE": 955.0}, {"member": "P_Ge–O_i(+1)", "note": "In r²SCAN it lies 232% above the host's phonon bands. The light atom with the largest share is O (76%), which is nearest to P at 1.57 Å and Ge at 1.84 Å.", "r²SCAN": 986.0, "HSE06": 1026.0, "PBEsol": 938.0, "RPBE": 923.0}, {"member": "S_Ge–O_i(+1)", "note": "In r²SCAN it lies 182% above the host's phonon bands. The light atom with the largest share is O (91%), which is nearest to Ge at 1.76 Å and Ge at 1.80 Å.", "r²SCAN": 836.0, "HSE06": 862.0, "PBEsol": 791.0, "RPBE": 773.0}, {"member": "S_Ge–O_i(+2)", "note": "In r²SCAN it lies 183% above the host's phonon bands. The light atom with the largest share is O (90%), which is nearest to Ge at 1.75 Å and Ge at 1.80 Å.", "r²SCAN": 839.0, "HSE06": 861.0, "PBEsol": 794.0, "RPBE": 775.0}, {"member": "S_Ge–O_i(0)", "note": "In r²SCAN it lies 179% above the host's phonon bands. The light atom with the largest share is O (90%), which is nearest to Ge at 1.75 Å and Ge at 1.80 Å.", "r²SCAN": 828.0, "HSE06": 847.0, "PBEsol": 775.0, "RPBE": 759.0}, {"member": "Ga_Ge–O_i(-1)", "note": "In r²SCAN it lies 178% above the host's phonon bands. The light atom with the largest share is O (91%), which is nearest to Ge at 1.77 Å and Ge at 1.79 Å.", "r²SCAN": 827.0, "HSE06": 847.0, "PBEsol": 775.0, "RPBE": 757.0}, {"member": "As_Ge–O_i(+1)", "note": "In r²SCAN it lies 186% above the host's phonon bands. The light atom with the largest share is O (91%), which is nearest to Ge at 1.76 Å and Ge at 1.79 Å.", "r²SCAN": 848.0, "HSE06": 871.0, "PBEsol": 798.0, "RPBE": 780.0}, {"member": "Sb_Ge–O_i(+1)", "note": "In r²SCAN it lies 182% above the host's phonon bands. The light atom with the largest share is O (91%), which is nearest to Ge at 1.77 Å and Ge at 1.78 Å.", "r²SCAN": 836.0, "HSE06": 860.0, "PBEsol": 785.0, "RPBE": 765.0}], "agreement": {"margin": 10.0, "all methods": {"on_each_member's_sign": {"agree": 17, "disagree": 0}, "on_each_pair's_order": {"agree": 109, "disagree": 0, "too_close_to_tell": 27}}, "HSE06 against r²SCAN": {"on_each_member's_sign": {"agree": 17, "disagree": 0}, "on_each_pair's_order": {"agree": 111, "disagree": 0, "too_close_to_tell": 25}, "mean_difference": 22.3, "mean_absolute_difference_as_percent_of_the_mean_size": 2.5, "mean_absolute_difference_in_changes_between_members_as_percent_of_their_mean_size": 5.7}, "PBEsol against r²SCAN": {"on_each_member's_sign": {"agree": 15, "disagree": 0}, "on_each_pair's_order": {"agree": 91, "disagree": 0, "too_close_to_tell": 14}, "mean_difference": -48.1, "mean_absolute_difference_as_percent_of_the_mean_size": 5.5, "mean_absolute_difference_in_changes_between_members_as_percent_of_their_mean_size": 10.2}, "RPBE against r²SCAN": {"on_each_member's_sign": {"agree": 15, "disagree": 0}, "on_each_pair's_order": {"agree": 91, "disagree": 0, "too_close_to_tell": 14}, "mean_difference": -65.2, "mean_absolute_difference_as_percent_of_the_mean_size": 7.4, "mean_absolute_difference_in_changes_between_members_as_percent_of_their_mean_size": 9.5}}}]}